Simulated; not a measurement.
{"material": "Fm-3m NiO(100) on P-4m2 InGaAs₂(001) [zincblende (100)]", "family": "junctions of semiconductors and insulators", "design": {"substrate": "InGaAs2", "film": "NiO", "fit": 1}, "method": "One abrupt interface between two stoichiometric slabs in vacuum, at 0 K, with the film strained to the substrate. Indices are on the axes of each space group's standard setting. Each crystal was relaxed beforehand in r²SCAN+rVV10 in VASP. The learned potential PET-MAD ranked its faces and endings, and with D3 chose the arrangement, and but for magnetic metals and some other magnets set the film's thinning and inner displacements and each slab's far face, which DFT holds as they are. r²SCAN+rVV10 in our DFT code (PAW, 480 eV, dipole correction) relaxed up to 6 Å on each side of the interface, and the same atoms of each slab alone, for up to three pairs of endings. The values are those of the pair with the highest work of separation less the cost of its two cuts, which is the potential's less what the bare slabs gain in DFT. Band edges are those of the unstrained bulk crystals in HSE06, plus any spin–orbit shift from r²SCAN in VASP, lined up by the atoms' potentials in each slab's middle, and followed to the interface along any field there.", "check_against_measurements": {"summary": "The valence offsets were compared with published measurements on 103 pairs, whatever face was measured, and the conduction offsets on 40, many of them derived from measured gaps. They were 0.91 and 0.93 eV off (root mean square). Half of the valence offsets were within 0.38 eV, but 19 missed by over 1 eV, and the worst by 3.9 eV. Sorted afterwards, those with a face that is said to be made neutral by a partly filled plane, or with a warning of a field, did no better than predicting no change, and those with a gap of over 6 eV were about 1.2 eV off. The work and the dipole are unchecked. About a fifth of the library was added after this comparison: most of its magnets, ordered alloys and semimetals, every crystal of over 24 atoms, and those with Pr, Nd or a noble gas.", "properties": {"valence offset": {"bar": "missed, with a mean error in a change of 0.92 eV, against a bar of 0.35 and 1.76 for predicting no change", "least_change_taken_as_resolved": "0.95 eV"}, "conduction offset": {"bar": "missed, with a mean error in a change of 0.70 eV, against a bar of 0.35 and 1.42 for predicting no change", "least_change_taken_as_resolved": "0.95 eV"}}}, "warnings": ["HSE06 can miss a magnet's gap by over 1 eV. It makes those of iron(III)'s and chromium(III)'s oxides too wide, and those of manganese(II)'s compounds too narrow.", "Under this face, InGaAs₂'s ordered cell has planes with unlike shares of In and Ga, where a random alloy's are alike. So its bare levels and the values belong to this ordering and ending, and needn't be the alloy's.", "InGaAs₂ is a small ordered cell, which stands for a crystal whose mixed atoms are usually disordered. Its gap and band edges may differ from a random one's by a few tenths of an eV.", "Nothing tests how far the two crystals would react in time, or whether this interface could be grown. Other faces, endings or oxygen contents can give very different values."], "caution": "Some of these results are doubtful; see the notes after them.", "substrate": {"formula": "InGaAs2", "space_group": "P-4m2", "lattice_lengths_A": [4.129, 4.129, 5.929], "face": "(001)", "cells_in_the_ending": 2, "outer_planes_before_relaxing": "Ga, As₂ at 1.4 Å, In₂ at 3.0 Å", "on_the_relaxed_bare_face": "each element's outermost atom lies at a depth of 0.0 Å for Ga, 0.0 Å for As and 1.7 Å for In", "hse06_gap_eV": 0.56, "r2scan_rvv10_gap_without_spin_orbit_coupling_eV": 0.33, "spin_orbit_coupling_included": true, "bare_ionisation_energy_eV": 4.89, "bare_electron_affinity_eV": 4.33}, "film": {"formula": "NiO", "space_group": "Fm-3m", "lattice_lengths_A": [4.149, 4.149, 4.149], "face": "(100)", "cells_in_the_ending": 1, "outer_planes_before_relaxing": "Ni₂O₂, Ni₂O₂ at 2.1 Å", "on_the_relaxed_bare_face": "each element's outermost atom lies at a depth of 0.0 Å for O and 0.0 Å for Ni", "space_group_note": "The group is that without the spins. The cell was relaxed in a magnetic order of lower symmetry.", "note": "The lattice lengths are the unstrained crystal's, and the bare levels the strained film's.", "hse06_gap_eV": 4.63, "r2scan_rvv10_gap_without_spin_orbit_coupling_eV": 2.4, "spin_orbit_coupling_included": false, "bare_ionisation_energy_eV": 6.05, "bare_electron_affinity_eV": 1.42}, "fit": "2 cells of NiO(100) on 2 of InGaAs₂(001), with [011] along [110], in 34.1 Å² and 104 atoms; the film is strained by −0.4% and −0.6% in the plane and +0.5% along its normal", "values": {"valence_offset_eV": -1.93, "conduction_offset_eV": 2.13, "work_of_separation_J_per_m2": 1.04, "shortest_distance_across_A": 1.97, "interface_dipole_eV": -0.77, "alignment": "straddling (type I), with the lower conduction edge in InGaAs₂ and the higher valence edge in InGaAs₂"}, "standard_errors": {}, "definitions": {"valence_offset_eV": "The film's valence edge less the substrate's.", "conduction_offset_eV": "The film's conduction edge less the substrate's.", "work_of_separation_J_per_m2": "The energy to part the interface into two relaxed slabs, with the film still strained.", "shortest_distance_across_A": "The shortest distance between an atom of the substrate and one of the film.", "interface_dipole_eV": "How far joining raises the film's levels against the substrate's, from where a common vacuum level puts them."}, "search": ["the learned potential PET-MAD, with D3's dispersion, relaxed 32 placings of 2 pairs of endings, and has a work of separation of 0.77 J/m² for this one", "InGaAs₂(001) is made neutral by a partly filled outer plane, and ends, before relaxing and in 2 cells of its face, in Ga, As₂ at 1.4 Å, In₂ at 3.0 Å", "NiO ends, before relaxing and in one cell of its face, in Ni₂O₂, Ni₂O₂ at 2.1 Å", "InGaAs₂'s indices are on its ordered cell's axes, and its (001) is the (100) face of its parent zincblende", "the potential has no spin, and was given Mg in place of Ni"], "other_endings": ["in the same DFT with InGaAs₂ ending in In, As₂ at 1.6 Å, Ga₂ at 3.0 Å, which ranks 0.11 J/m² behind: valence offset −1.80 eV, conduction offset +2.26 eV, dipole −0.27 eV and work of separation 0.97 J/m², with a bare ionisation energy of 4.52 eV for InGaAs₂ and O–In nearest across (its joined cell's furthest atom, of In, moved 0.89 Å)"], "bonding": "shortest distance across 1.97 Å (O–Ga, the film's atom first); contacts within 1.17 times their covalent radii and 0.7 Å of both atoms' shortest: O–Ga 2.9 per nm² at 1.97 Å, Ni–As 5.9 per nm² at 2.66 Å", "magnetism": ["bulk NiO is antiferromagnetic, with 1.6 µB on Ni, which came lowest from 3 collinear starts in VASP's r²SCAN before it was relaxed, by 170 meV for each magnetic atom; longer and non-collinear orders weren't tried, and the real crystal's may differ", "in our DFT code's spheres, which differ from VASP's, its magnetic atoms nearest the interface have 1.5 µB on Ni, against 1.6 µB on Ni at the bare face; inside the slab they have 1.6 µB on Ni", "NiO's cells are counted as magnetic ones, and its slab's moments needn't cancel", "with spins started as in the bulk, the joined cell has 0.0 µB, and its parts 0.0"], "moments_of_the_structures_atoms_bohr_magnetons": [0.0, 0.0, 0.0, -0.0, 0.0, -0.0, 0.0, -0.0, -0.0, 0.0, -0.0, 0.0, -0.0, -0.0, 0.0, -0.0, 0.0, 0.0, -0.0, 0.0, -0.0, -0.0, 0.0, -0.0, 0.0, 0.0, -0.0, 0.0, -0.0, -0.02, 0.02, 0.0, 1.56, 0.06, -1.56, -0.06, 1.57, -0.03, -1.57, 0.03, 1.56, -0.0, -1.56, -0.0, 1.57, -0.0, -1.57, 0.0, 1.57, -0.0, -1.57, 0.0, 1.57, -0.0, -1.57, -0.0, 1.56, -0.01, -1.56, 0.01, 1.56, 0.04, -1.55, -0.0, 1.52, -0.06, -1.53, 0.06, 1.56, 0.06, -1.56, -0.06, 1.57, -0.03, -1.57, 0.03, 1.56, 0.0, -1.56, 0.0, 1.57, -0.0, -1.57, 0.0, 1.57, -0.0, -1.57, -0.0, 1.57, 0.0, -1.56, 0.0, 1.56, 0.02, -1.56, 0.01, 1.56, -0.0, -1.56, -0.05, 1.53, -0.06, -1.52, 0.02], "structure": {"cell_A": [[4.129, 4.129, 0.0], [-4.129, 4.129, 0.0], [0.0, 0.0, 56.0]], "symbols": "Ga As As In In As As Ga Ga As As In In As As Ga Ga As As In In As As Ga Ga As As In In As As Ga Ni O Ni O Ni O Ni O Ni O Ni O Ni O Ni O Ni O Ni O Ni O Ni O Ni O Ni O Ni O Ni O Ni O Ni O Ni O Ni O Ni O Ni O Ni O Ni O Ni O Ni O Ni O Ni O Ni O Ni O Ni O Ni O Ni O Ni O Ni O Ni O", "substrate_atoms": 32, "positions_from_the_learned_potential_A": [[-2.06, 6.19, 7.55], [2.06, 4.36, 7.58], [-2.07, 3.89, 7.58], [-0.0, 8.25, 9.27], [-0.0, 4.12, 9.27], [0.0, 6.19, 10.89], [-0.0, 2.06, 10.89], [2.06, 2.06, 12.24], [-2.06, 2.06, 12.24], [2.06, 4.13, 13.61], [-2.06, 4.13, 13.61], [0.0, 0.0, 15.21], [0.0, 4.13, 15.21], [0.0, 6.19, 16.81], [0.0, 2.06, 16.81], [2.06, 2.06, 18.17], [-2.06, 2.06, 18.17], [2.06, 4.13, 19.53], [-2.06, 4.13, 19.53], [0.0, 0.0, 21.14], [0.0, 4.13, 21.14], [0.0, 6.19, 22.74], [0.0, 2.06, 22.74], [2.06, 2.06, 24.1], [-2.06, 2.06, 24.1], [2.07, 4.13, 25.46], [-2.06, 4.12, 25.46], [-4.13, 4.13, 27.05], [0.0, 4.13, 27.05], [-0.23, 6.19, 28.7], [0.23, 2.06, 28.7], [2.07, 6.19, 29.24], [2.06, 4.14, 48.44], [2.06, 2.07, 48.45], [0.0, 6.2, 48.44], [-0.0, 4.14, 48.45], [2.06, 2.07, 46.33], [-0.0, 6.2, 46.31], [-0.0, 4.14, 46.34], [2.06, 4.14, 46.32], [0.0, 6.2, 44.23], [-0.0, 4.14, 44.21], [2.06, 4.14, 44.23], [2.06, 2.07, 44.21], [0.0, 4.14, 42.11], [2.06, 4.14, 42.11], [2.06, 2.08, 42.11], [0.0, 6.2, 42.11], [2.07, 4.14, 40.03], [2.07, 2.07, 40.03], [0.0, 6.2, 40.03], [0.0, 4.14, 40.03], [-2.06, 6.2, 37.94], [0.01, 6.2, 37.94], [0.01, 4.13, 37.94], [2.07, 4.13, 37.94], [0.01, 6.2, 35.82], [0.01, 4.13, 35.85], [2.07, 4.13, 35.83], [-2.06, 6.2, 35.84], [0.01, 4.13, 33.7], [2.07, 4.16, 33.73], [-2.06, 6.2, 33.72], [0.03, 6.2, 33.73], [2.07, 4.08, 31.63], [-2.06, 6.19, 31.7], [-0.05, 6.2, 31.5], [0.01, 4.13, 31.65], [0.0, 2.07, 48.44], [-0.0, 0.01, 48.45], [-2.06, 4.14, 48.44], [-2.06, 2.07, 48.45], [-0.0, 0.01, 46.33], [-2.07, 4.14, 46.31], [-2.07, 2.07, 46.34], [-0.0, 2.07, 46.32], [-2.06, 4.14, 44.23], [-2.06, 2.07, 44.21], [0.0, 2.07, 44.23], [0.0, 0.01, 44.21], [-2.06, 2.08, 42.11], [0.0, 2.08, 42.11], [0.0, 0.01, 42.11], [-2.06, 4.14, 42.11], [0.0, 2.07, 40.03], [0.0, 0.01, 40.03], [-2.06, 4.14, 40.03], [-2.06, 2.07, 40.03], [-4.12, 4.13, 37.94], [-2.06, 4.13, 37.94], [-2.06, 2.07, 37.94], [0.01, 2.07, 37.94], [-2.06, 4.13, 35.83], [-2.06, 2.07, 35.86], [0.01, 2.07, 35.82], [-4.12, 4.13, 35.85], [-2.06, 2.07, 33.77], [-0.02, 2.07, 33.73], [-4.12, 4.13, 33.7], [-2.06, 4.11, 33.73], [0.06, 2.07, 31.5], [-4.12, 4.13, 31.65], [-2.06, 4.18, 31.62], [-2.06, 2.07, 31.3]], "relaxed_positions_A": [[-2.06, 6.19, 7.55], [2.06, 4.36, 7.58], [-2.07, 3.89, 7.58], [-0.0, 8.25, 9.27], [-0.0, 4.12, 9.27], [0.0, 6.19, 10.89], [-0.0, 2.06, 10.89], [2.06, 2.06, 12.24], [-2.06, 2.06, 12.24], [2.06, 4.13, 13.61], [-2.06, 4.13, 13.61], [0.0, 0.0, 15.21], [0.0, 4.13, 15.21], [0.0, 6.19, 16.81], [0.0, 2.06, 16.81], [2.06, 2.06, 18.17], [-2.06, 2.06, 18.17], [2.06, 4.13, 19.53], [-2.06, 4.13, 19.53], [0.0, 0.0, 21.14], [0.0, 4.13, 21.14], [0.0, 6.19, 22.74], [0.0, 2.06, 22.74], [2.06, 2.06, 24.1], [-2.06, 2.06, 24.1], [2.07, 4.13, 25.5], [-2.06, 4.12, 25.5], [-4.13, 4.13, 27.13], [0.0, 4.13, 27.13], [-0.22, 6.19, 28.81], [0.23, 2.06, 28.8], [2.07, 6.19, 29.37], [2.05, 4.15, 48.32], [2.05, 2.08, 48.33], [-0.01, 6.21, 48.31], [-0.01, 4.15, 48.33], [2.05, 2.08, 46.21], [-0.01, 6.21, 46.19], [-0.01, 4.15, 46.21], [2.05, 4.15, 46.19], [-0.01, 6.21, 44.1], [-0.01, 4.15, 44.08], [2.05, 4.15, 44.1], [2.05, 2.08, 44.08], [-0.01, 4.15, 41.99], [2.05, 4.15, 41.99], [2.05, 2.08, 41.99], [-0.01, 6.21, 41.99], [2.06, 4.15, 39.9], [2.06, 2.08, 39.9], [-0.01, 6.21, 39.9], [-0.01, 4.15, 39.9], [-2.07, 6.21, 37.82], [-0.01, 6.21, 37.82], [-0.01, 4.14, 37.82], [2.06, 4.14, 37.82], [0.0, 6.2, 35.73], [0.0, 4.14, 35.74], [2.06, 4.14, 35.74], [-2.06, 6.2, 35.74], [0.0, 4.13, 33.64], [2.07, 4.16, 33.65], [-2.06, 6.19, 33.68], [0.03, 6.19, 33.64], [2.08, 4.07, 31.61], [-2.05, 6.19, 31.7], [-0.06, 6.2, 31.46], [0.01, 4.13, 31.62], [-0.01, 2.08, 48.32], [-0.01, 0.02, 48.33], [-2.08, 4.15, 48.31], [-2.08, 2.08, 48.33], [-0.01, 0.02, 46.21], [-2.08, 4.15, 46.19], [-2.08, 2.08, 46.21], [-0.01, 2.08, 46.19], [-2.08, 4.15, 44.1], [-2.08, 2.08, 44.08], [-0.01, 2.08, 44.1], [-0.01, 0.02, 44.08], [-2.08, 2.08, 41.99], [-0.01, 2.08, 41.99], [-0.01, 0.02, 41.99], [-2.08, 4.15, 41.99], [-0.01, 2.08, 39.9], [-0.01, 0.02, 39.9], [-2.07, 4.15, 39.9], [-2.07, 2.08, 39.9], [-4.13, 4.14, 37.82], [-2.07, 4.14, 37.82], [-2.07, 2.08, 37.82], [-0.01, 2.08, 37.82], [-2.06, 4.13, 35.74], [-2.06, 2.07, 35.73], [-0.0, 2.07, 35.73], [-4.13, 4.14, 35.74], [-2.06, 2.06, 33.65], [-0.02, 2.06, 33.64], [-4.12, 4.13, 33.64], [-2.06, 4.11, 33.65], [0.07, 2.06, 31.46], [-4.12, 4.13, 31.62], [-2.05, 4.18, 31.61], [-2.06, 2.06, 31.34]], "largest_force_eV_per_A": 0.067}, "notes_on_the_results": {"known_limit": "Our DFT code often warns that a k-mesh, which is shifted off Γ, lacks the crystal's symmetry. For 107 bulk crystals with that warning, the HSE06 gaps were within 0.1 eV of VASP's. Its effect on the slabs is untested. ", "warnings": ["InGaAs₂'s bare levels, and so the dipole, are those of its partly filled plane, and may be far from a real surface's. So may the line-up, where the crystals hardly bond.", "Alone, the slab of InGaAs₂ has rearranged, moving an atom of Ga by 1.2 Å, much as in the joined cell. Its bare levels are that slab's, and the work is measured against it."]}, "run_times": ["structure search with the learned potential PET-MAD and D3 (104 atoms): 183 s on 16 vCPUs (AMD EPYC).", "r²SCAN+rVV10 potentials and edges of a bulk crystal in our DFT code, 2 runs (4 atoms): 6 to 7 s each on 16 vCPUs (AMD EPYC).", "HSE06 band edges of a bulk crystal in our DFT code, 2 runs (4 atoms): 7 to 9 s each on 16 vCPUs (AMD EPYC).", "r²SCAN+rVV10 relaxation of a slab in our DFT code, 5 runs (32 to 104 atoms): 35 to 2,036 s each on 16 vCPUs (AMD EPYC, Intel Xeon).", "r²SCAN+rVV10 single point of a slab in our DFT code, 5 runs (32 to 104 atoms): 17 to 374 s each on 16 vCPUs (AMD EPYC)."]}